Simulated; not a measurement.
{"material": "R-3m NaTmS₂(10-14) on I-42d CuBS₂(110)", "family": "junctions of semiconductors and insulators", "design": {"substrate": "CuBS2", "film": "NaTmS2", "fit": 1}, "method": "One abrupt interface between two stoichiometric slabs in vacuum, at 0 K, with the film strained to the substrate. Indices are on the axes of each space group's standard setting. Each crystal was relaxed beforehand in r²SCAN+rVV10 in VASP. The learned potential PET-MAD ranked its faces and endings, and with D3 chose the arrangement, and but for magnetic metals and some other magnets set the film's thinning and inner displacements and each slab's far face, which DFT holds as they are. r²SCAN+rVV10 in our DFT code (PAW, 480 eV, dipole correction) relaxed up to 6 Å on each side of the interface, and the same atoms of each slab alone, for up to three pairs of endings. The values are those of the pair with the highest work of separation less the cost of its two cuts, which is the potential's less what the bare slabs gain in DFT. Band edges are those of the unstrained bulk crystals in HSE06, plus any spin–orbit shift from r²SCAN in VASP, lined up by the atoms' potentials in each slab's middle, and followed to the interface along any field there.", "check_against_measurements": {"summary": "The valence offsets were compared with published measurements on 103 pairs, whatever face was measured, and the conduction offsets on 40, many of them derived from measured gaps. They were 0.91 and 0.93 eV off (root mean square). Half of the valence offsets were within 0.38 eV, but 19 missed by over 1 eV, and the worst by 3.9 eV. Sorted afterwards, those with a face that is said to be made neutral by a partly filled plane, or with a warning of a field, did no better than predicting no change, and those with a gap of over 6 eV were about 1.2 eV off. The work and the dipole are unchecked. About a fifth of the library was added after this comparison: most of its magnets, ordered alloys and semimetals, every crystal of over 24 atoms, and those with Pr, Nd or a noble gas.", "properties": {"valence offset": {"bar": "missed, with a mean error in a change of 0.92 eV, against a bar of 0.35 and 1.76 for predicting no change", "least_change_taken_as_resolved": "0.95 eV"}, "conduction offset": {"bar": "missed, with a mean error in a change of 0.70 eV, against a bar of 0.35 and 1.42 for predicting no change", "least_change_taken_as_resolved": "0.95 eV"}}}, "known_limit": "Where our DFT code holds a lanthanide's 4f shell in the core, it uses pslibrary's PAW files with an added f projector. That projector was set by agreement with VASP, so a repeat in VASP isn't wholly independent. Our DFT code often warns that a k-mesh, which is shifted off Γ, lacks the crystal's symmetry. For 107 bulk crystals with that warning, the HSE06 gaps were within 0.1 eV of VASP's. Its effect on the slabs is untested.", "warnings": ["The 4f electrons of Tm are held in the core, as for a trivalent atom, by pslibrary's PAW files with an added f projector that was set by agreement with VASP.", "Nothing tests how far the two crystals would react in time, or whether this interface could be grown. Other faces, endings or oxygen contents can give very different values."], "substrate": {"formula": "CuBS2", "space_group": "I-42d", "lattice_lengths_A": [4.974, 4.974, 9.012], "face": "(110)", "cells_in_the_ending": 1, "outer_planes_before_relaxing": "CuBS, S at 0.4 Å, CuBS at 1.9 Å, S at 2.1 Å", "on_the_relaxed_bare_face": "each element's outermost atom lies at a depth of 0.0 Å for S, 0.8 Å for Cu and 1.0 Å for B", "hse06_gap_eV": 2.74, "r2scan_rvv10_gap_without_spin_orbit_coupling_eV": 1.91, "spin_orbit_coupling_included": true, "bare_ionisation_energy_eV": 6.03, "bare_electron_affinity_eV": 3.29}, "film": {"formula": "NaTmS2", "space_group": "R-3m", "lattice_lengths_A": [3.896, 3.896, 19.649], "face": "(10-14)", "cells_in_the_ending": 1, "outer_planes_before_relaxing": "NaTmS₂, NaTmS₂ at 2.9 Å", "on_the_relaxed_bare_face": "each element's outermost atom lies at a depth of 0.0 Å for S, 0.1 Å for Na and 0.3 Å for Tm", "note": "The lattice lengths are the unstrained crystal's, and the bare levels the strained film's.", "hse06_gap_eV": 3.17, "r2scan_rvv10_gap_without_spin_orbit_coupling_eV": 2.67, "spin_orbit_coupling_included": true, "bare_ionisation_energy_eV": 5.79, "bare_electron_affinity_eV": 2.62}, "fit": "3 cells of NaTmS₂(10-14) on 3 of CuBS₂(110), with [12-3-1] along [001], in 95.1 Å² and 216 atoms; the film is strained by +4.8% and −2.3% in the plane and −0.4% along its normal", "values": {"valence_offset_eV": -0.01, "conduction_offset_eV": 0.42, "work_of_separation_J_per_m2": 0.36, "shortest_distance_across_A": 2.29, "interface_dipole_eV": -0.25, "alignment": "between types I and II, as the two valence edges are nearly level"}, "standard_errors": {}, "definitions": {"valence_offset_eV": "The film's valence edge less the substrate's.", "conduction_offset_eV": "The film's conduction edge less the substrate's.", "work_of_separation_J_per_m2": "The energy to part the interface into two relaxed slabs, with the film still strained.", "shortest_distance_across_A": "The shortest distance between an atom of the substrate and one of the film.", "interface_dipole_eV": "How far joining raises the film's levels against the substrate's, from where a common vacuum level puts them."}, "search": ["the learned potential PET-MAD, with D3's dispersion, relaxed 32 placings, and has a work of separation of 0.42 J/m² for this one", "CuBS₂ ends, before relaxing and in one cell of its face, in CuBS, S at 0.4 Å, CuBS at 1.9 Å, S at 2.1 Å", "NaTmS₂ ends, before relaxing and in one cell of its face, in NaTmS₂, NaTmS₂ at 2.9 Å", "the potential has no spin, and was given Y in place of Tm"], "other_endings": [], "bonding": "shortest distance across 2.29 Å (S–Cu, the film's atom first); contacts within 1.17 times their covalent radii and 0.7 Å of both atoms' shortest: S–Cu 1.1 per nm² at 2.29 Å, Tm–S 3.2 per nm² at 2.87–3.43 Å", "structure": {"cell_A": [[-7.104, 5.545, 0.0], [-2.941, -11.091, 0.0], [0.0, 0.0, 51.2]], "symbols": "S Cu B S S Cu B S S Cu B S S Cu B S S Cu B S S Cu B S S Cu B S S Cu B S S Cu B S S Cu B S S Cu B S S Cu B S S Cu B S S Cu B S S Cu B S S Cu B S S Cu B S S Cu B S S Cu B S S Cu B S S Cu B S S Cu B S S Cu B S S Cu B S S Cu B S S Cu B S S Cu B S S Cu B S S Cu B S S Cu B S S Cu B S S Cu B S S Cu B S S Na Tm S S Na Tm S S Na Tm S S Na Tm S S Na Tm S S Na Tm S S Na Tm S S Na Tm S S Na Tm S S Na Tm S S Na Tm S S Na Tm S S Na Tm S S Na Tm S S Na Tm S S Na Tm S S Na Tm S S Na Tm S S Na Tm S S Na Tm S S Na Tm S", "substrate_atoms": 132, "positions_from_the_learned_potential_A": [[-2.56, -4.95, 6.59], [-1.92, -2.99, 7.38], [-3.91, -5.63, 7.52], [-7.01, 3.59, 7.22], [-6.54, 0.78, 8.62], [-1.68, -5.52, 8.62], [-5.0, -2.82, 8.82], [-3.17, -2.22, 9.04], [-7.41, 3.3, 10.39], [-4.33, -5.57, 10.59], [-2.16, -2.77, 10.59], [-2.24, -4.71, 10.74], [-2.94, -1.93, 12.15], [-5.02, -2.77, 12.34], [-1.47, -5.55, 12.34], [-6.72, 0.55, 12.52], [-2.47, -5.0, 13.91], [-2.16, -2.77, 14.1], [-4.33, -5.55, 14.1], [-7.18, 3.61, 14.28], [-6.49, 0.84, 15.67], [-1.47, -5.55, 15.86], [-5.02, -2.77, 15.86], [-3.17, -2.23, 16.04], [-7.41, 3.32, 17.43], [-4.33, -5.55, 17.61], [-2.16, -2.77, 17.61], [-2.24, -4.71, 17.8], [-2.94, -1.93, 19.19], [-5.02, -2.77, 19.37], [-1.47, -5.55, 19.37], [-6.72, 0.55, 19.56], [-2.47, -5.01, 20.97], [-2.16, -2.78, 21.13], [-4.33, -5.54, 21.12], [-7.18, 3.59, 21.32], [-6.44, 0.81, 22.76], [-2.9, 0.16, 23.0], [-4.99, -2.77, 22.9], [-3.17, -2.13, 23.09], [-7.39, 3.15, 24.48], [-4.15, -5.74, 24.37], [-2.01, -3.14, 24.12], [-2.33, -4.65, 25.0], [-3.95, 0.6, 6.59], [-3.3, 2.56, 7.38], [-5.3, -0.09, 7.52], [-4.24, -7.5, 7.22], [-3.76, -10.31, 8.62], [-3.06, 0.03, 8.62], [-6.38, 2.72, 8.82], [-4.55, 3.33, 9.04], [-4.63, -7.79, 10.39], [-5.71, -0.03, 10.59], [-6.49, -8.31, 10.59], [-3.63, 0.84, 10.74], [-7.27, -7.48, 12.15], [-6.41, 2.77, 12.34], [-2.86, -0.0, 12.34], [-1.0, 0.55, 12.52], [-3.86, 0.55, 13.91], [-6.49, -8.32, 14.1], [-5.72, -0.0, 14.1], [-4.41, -7.48, 14.28], [-3.71, -10.25, 15.67], [-2.86, 0.0, 15.86], [-6.41, 2.77, 15.86], [-4.55, 3.32, 16.04], [-4.64, -7.77, 17.43], [-5.72, -0.0, 17.61], [-6.49, -8.32, 17.61], [-3.63, 0.84, 17.8], [-7.27, -7.48, 19.19], [-6.41, 2.77, 19.37], [-2.86, -0.0, 19.37], [-1.0, 0.55, 19.56], [-3.87, 0.55, 20.96], [-6.47, -8.32, 21.12], [-5.73, -0.0, 21.15], [-4.39, -7.47, 21.31], [-3.72, -10.25, 22.66], [-7.26, -5.33, 22.99], [-6.37, 2.74, 22.89], [-4.55, 3.43, 23.07], [-4.59, -7.93, 24.47], [-5.92, -0.07, 25.02], [-3.4, 2.46, 24.13], [-3.77, 0.91, 24.95], [-8.27, -4.95, 6.59], [-7.63, -2.99, 7.38], [-9.63, -5.63, 7.52], [-5.63, -1.95, 7.22], [-5.15, -4.76, 8.62], [-7.39, -5.52, 8.62], [-3.61, -8.37, 8.82], [-8.88, -2.22, 9.04], [-6.02, -2.25, 10.39], [-7.1, 5.52, 10.59], [-7.88, -2.77, 10.59], [-7.96, -4.71, 10.74], [-8.65, -1.93, 12.15], [-3.63, -8.32, 12.34], [-7.19, -5.55, 12.34], [-5.33, -5.0, 12.52], [-8.19, -5.0, 13.91], [-7.88, -2.77, 14.1], [0.0, 0.0, 14.1], [-5.8, -1.93, 14.28], [-5.1, -4.71, 15.67], [-7.19, -5.55, 15.86], [-3.63, -8.32, 15.86], [-8.88, -2.23, 16.04], [-6.02, -2.23, 17.43], [0.0, 0.0, 17.61], [-7.88, -2.77, 17.61], [-7.96, -4.71, 17.8], [-8.65, -1.93, 19.19], [-3.63, -8.32, 19.37], [-7.19, -5.55, 19.37], [-5.33, -5.0, 19.56], [-8.2, -5.0, 20.94], [-7.87, -2.77, 21.13], [-0.01, -0.02, 21.11], [-5.79, -1.93, 21.33], [-5.11, -4.69, 22.67], [-1.5, -5.38, 23.02], [-3.59, -8.32, 22.87], [-8.86, -2.18, 23.11], [-6.02, -2.39, 24.49], [-6.91, 5.31, 24.3], [-7.7, -3.22, 24.15], [-8.05, -4.75, 25.02], [-7.42, 0.02, 44.61], [-4.8, 1.42, 44.5], [-0.61, 0.47, 44.33], [-3.01, -0.89, 44.44], [-0.79, 0.5, 41.68], [-7.2, 0.04, 41.71], [-3.19, -0.87, 41.71], [-5.55, -2.24, 41.62], [-3.24, -0.83, 38.94], [-3.55, -10.57, 38.87], [-4.65, 1.44, 38.87], [-7.04, 0.01, 38.79], [-4.69, 1.47, 36.17], [-3.04, -0.89, 36.1], [-7.08, 0.04, 36.1], [-1.39, -3.24, 36.02], [-7.12, 0.06, 33.41], [-4.49, 1.4, 33.33], [-3.39, -10.61, 33.33], [-2.84, -0.95, 33.26], [-3.46, -10.62, 30.6], [-6.94, 0.02, 30.47], [-2.87, -0.92, 30.47], [-5.26, -2.25, 30.45], [-2.97, -0.96, 27.77], [-3.21, -10.55, 27.73], [-4.33, 1.44, 27.69], [-6.64, 0.05, 27.23], [-8.4, -3.67, 44.61], [-5.78, -2.27, 44.5], [-1.59, -3.22, 44.33], [-3.99, -4.58, 44.44], [-1.77, -3.2, 41.68], [-8.18, -3.65, 41.71], [-4.17, -4.56, 41.71], [-6.53, -5.94, 41.62], [-4.22, -4.52, 38.94], [-1.59, -3.18, 38.87], [-5.63, -2.26, 38.87], [-8.02, -3.69, 38.79], [-5.67, -2.23, 36.17], [-4.02, -4.58, 36.1], [-8.06, -3.66, 36.1], [-2.37, -6.94, 36.02], [-8.11, -3.63, 33.41], [-5.47, -2.29, 33.33], [-1.43, -3.22, 33.33], [-3.82, -4.65, 33.26], [-1.5, -3.26, 30.56], [-7.93, -3.65, 30.61], [-3.89, -4.6, 30.5], [-6.27, -5.98, 30.53], [-4.08, -4.63, 27.78], [-1.19, -3.2, 27.57], [-5.4, -2.28, 27.73], [-7.72, -3.54, 27.93], [-6.44, 3.72, 44.61], [-6.76, -5.97, 44.5], [-2.57, -6.92, 44.33], [-4.97, -8.28, 44.44], [-2.75, -6.89, 41.68], [-6.22, 3.74, 41.71], [-5.15, -8.26, 41.71], [-4.57, 1.45, 41.62], [-5.2, -8.22, 38.94], [-2.57, -6.88, 38.87], [-6.61, -5.95, 38.87], [-6.06, 3.71, 38.79], [-6.65, -5.93, 36.17], [-5.0, -8.28, 36.1], [-6.1, 3.73, 36.1], [-3.35, -10.64, 36.02], [-6.14, 3.76, 33.41], [-6.46, -5.99, 33.33], [-2.41, -6.91, 33.33], [-4.8, -8.34, 33.26], [-2.5, -6.91, 30.6], [-5.97, 3.7, 30.46], [-4.87, -8.3, 30.5], [-4.3, 1.39, 30.42], [-4.97, -8.21, 27.82], [-2.3, -6.88, 27.7], [-6.49, -5.9, 27.85], [-5.72, 3.73, 27.61]], "relaxed_positions_A": [[-2.56, -4.95, 6.59], [-1.92, -2.99, 7.38], [-3.91, -5.63, 7.52], [-7.01, 3.59, 7.22], [-6.54, 0.78, 8.62], [-1.68, -5.52, 8.62], [-5.0, -2.82, 8.82], [-3.17, -2.22, 9.04], [-7.41, 3.3, 10.39], [-4.33, -5.57, 10.59], [-2.16, -2.77, 10.59], [-2.24, -4.71, 10.74], [-2.94, -1.93, 12.15], [-5.02, -2.77, 12.34], [-1.47, -5.55, 12.34], [-6.72, 0.55, 12.52], [-2.47, -5.0, 13.91], [-2.16, -2.77, 14.1], [-4.33, -5.55, 14.1], [-7.18, 3.61, 14.28], [-6.49, 0.84, 15.67], [-1.47, -5.55, 15.86], [-5.02, -2.77, 15.86], [-3.17, -2.23, 16.04], [-7.41, 3.32, 17.43], [-4.33, -5.55, 17.61], [-2.16, -2.77, 17.61], [-2.24, -4.71, 17.8], [-2.94, -1.93, 19.19], [-5.02, -2.77, 19.37], [-1.47, -5.55, 19.37], [-6.72, 0.55, 19.56], [-2.46, -5.01, 20.98], [-2.16, -2.78, 21.12], [-4.33, -5.56, 21.12], [-7.18, 3.59, 21.31], [-6.43, 0.8, 22.76], [-2.9, 0.15, 23.05], [-4.98, -2.77, 22.9], [-3.16, -2.15, 23.07], [-7.39, 3.14, 24.47], [-4.15, -5.74, 24.4], [-1.99, -3.18, 24.11], [-2.34, -4.65, 25.05], [-3.95, 0.6, 6.59], [-3.3, 2.56, 7.38], [-5.3, -0.09, 7.52], [-4.24, -7.5, 7.22], [-3.76, -10.31, 8.62], [-3.06, 0.03, 8.62], [-6.38, 2.72, 8.82], [-4.55, 3.33, 9.04], [-4.63, -7.79, 10.39], [-5.71, -0.03, 10.59], [-6.49, -8.31, 10.59], [-3.63, 0.84, 10.74], [-7.27, -7.48, 12.15], [-6.41, 2.77, 12.34], [-2.86, 0.0, 12.34], [-1.0, 0.55, 12.52], [-3.86, 0.55, 13.91], [-6.49, -8.32, 14.1], [-5.72, 0.0, 14.1], [-4.41, -7.48, 14.28], [-3.71, -10.25, 15.67], [-2.86, 0.0, 15.86], [-6.41, 2.77, 15.86], [-4.55, 3.32, 16.04], [-4.64, -7.77, 17.43], [-5.72, 0.0, 17.61], [-6.49, -8.32, 17.61], [-3.63, 0.84, 17.8], [-7.27, -7.48, 19.19], [-6.41, 2.77, 19.37], [-2.86, 0.0, 19.37], [-1.0, 0.55, 19.56], [-3.86, 0.54, 20.96], [-6.47, -8.32, 21.11], [-5.73, -0.01, 21.15], [-4.39, -7.48, 21.3], [-3.72, -10.26, 22.67], [-7.27, -5.35, 23.04], [-6.36, 2.73, 22.88], [-4.54, 3.41, 23.05], [-4.59, -7.94, 24.46], [-5.83, -0.12, 25.18], [-3.39, 2.43, 24.13], [-3.76, 0.91, 24.99], [-8.27, -4.95, 6.59], [-7.63, -2.99, 7.38], [-9.63, -5.63, 7.52], [-5.63, -1.95, 7.22], [-5.15, -4.76, 8.62], [-7.39, -5.52, 8.62], [-3.61, -8.37, 8.82], [-8.88, -2.22, 9.04], [-6.02, -2.25, 10.39], [-7.1, 5.52, 10.59], [-7.88, -2.77, 10.59], [-7.96, -4.71, 10.74], [-8.65, -1.93, 12.15], [-3.63, -8.32, 12.34], [-7.19, -5.55, 12.34], [-5.33, -5.0, 12.52], [-8.19, -5.0, 13.91], [-7.88, -2.77, 14.1], [0.0, 0.0, 14.1], [-5.8, -1.93, 14.28], [-5.1, -4.71, 15.67], [-7.19, -5.55, 15.86], [-3.63, -8.32, 15.86], [-8.88, -2.23, 16.04], [-6.02, -2.23, 17.43], [0.0, 0.0, 17.61], [-7.88, -2.77, 17.61], [-7.96, -4.71, 17.8], [-8.65, -1.93, 19.19], [-3.63, -8.32, 19.37], [-7.19, -5.55, 19.37], [-5.33, -5.0, 19.56], [-8.2, -5.0, 20.95], [-7.87, -2.76, 21.13], [-0.01, -0.03, 21.11], [-5.79, -1.94, 21.32], [-5.11, -4.71, 22.68], [-1.49, -5.39, 23.08], [-3.58, -8.33, 22.87], [-8.85, -2.19, 23.12], [-6.0, -2.4, 24.49], [-6.88, 5.32, 24.33], [-7.67, -3.26, 24.15], [-8.02, -4.75, 25.07], [-7.49, 0.05, 44.54], [-4.87, 1.45, 44.44], [-0.68, 0.5, 44.27], [-3.08, -0.86, 44.37], [-0.86, 0.53, 41.62], [-7.27, 0.07, 41.65], [-3.26, -0.84, 41.64], [-5.62, -2.22, 41.56], [-3.31, -0.8, 38.88], [-3.62, -10.55, 38.81], [-4.72, 1.46, 38.81], [-7.11, 0.04, 38.73], [-4.76, 1.49, 36.11], [-3.11, -0.86, 36.04], [-7.15, 0.06, 36.04], [-1.46, -3.22, 35.96], [-7.19, 0.09, 33.35], [-4.56, 1.43, 33.27], [-3.46, -10.59, 33.27], [-2.91, -0.92, 33.2], [-3.54, -10.59, 30.58], [-6.97, 0.04, 30.46], [-2.91, -0.9, 30.47], [-5.26, -2.24, 30.46], [-3.03, -0.95, 27.8], [-3.22, -10.54, 27.75], [-4.33, 1.46, 27.74], [-6.61, 0.05, 27.32], [-8.47, -3.65, 44.54], [-5.85, -2.25, 44.44], [-1.66, -3.2, 44.27], [-4.06, -4.56, 44.37], [-1.84, -3.17, 41.62], [-8.25, -3.63, 41.65], [-4.24, -4.54, 41.64], [-6.6, -5.92, 41.56], [-4.29, -4.5, 38.88], [-1.66, -3.16, 38.81], [-5.7, -2.23, 38.81], [-8.09, -3.66, 38.73], [-5.74, -2.21, 36.11], [-4.09, -4.56, 36.04], [-8.13, -3.64, 36.04], [-2.44, -6.91, 35.96], [-8.17, -3.61, 33.35], [-5.54, -2.27, 33.27], [-1.5, -3.19, 33.27], [-3.89, -4.62, 33.2], [-1.57, -3.23, 30.55], [-7.96, -3.63, 30.59], [-3.92, -4.59, 30.5], [-6.27, -5.97, 30.52], [-4.13, -4.6, 27.8], [-1.2, -3.18, 27.62], [-5.4, -2.28, 27.85], [-7.7, -3.54, 27.92], [-6.51, 3.74, 44.54], [-6.83, -5.95, 44.44], [-2.64, -6.9, 44.27], [-5.04, -8.26, 44.37], [-2.82, -6.87, 41.62], [-6.28, 3.77, 41.65], [-5.22, -8.23, 41.64], [-4.64, 1.48, 41.56], [-5.27, -8.2, 38.88], [-2.64, -6.85, 38.81], [-6.68, -5.93, 38.81], [-6.13, 3.73, 38.73], [-6.72, -5.9, 36.11], [-5.07, -8.26, 36.04], [-6.17, 3.76, 36.04], [-3.42, -10.61, 35.96], [-6.21, 3.78, 33.35], [-6.52, -5.96, 33.27], [-2.48, -6.89, 33.27], [-4.87, -8.32, 33.2], [-2.57, -6.88, 30.58], [-6.0, 3.72, 30.46], [-4.9, -8.29, 30.5], [-4.3, 1.4, 30.4], [-5.02, -8.19, 27.83], [-2.32, -6.88, 27.71], [-6.49, -5.89, 27.93], [-5.69, 3.73, 27.62]], "largest_force_eV_per_A": 0.04}, "run_times": ["structure search with the learned potential PET-MAD and D3 (216 atoms): 456 s on 16 vCPUs (AMD EPYC).", "r²SCAN+rVV10 potentials and edges of a bulk crystal in our DFT code, 2 runs (4 to 8 atoms): 5 to 8 s each on 16 vCPUs (AMD EPYC, Intel Xeon).", "HSE06 band edges of a bulk crystal in our DFT code (8 atoms): 9 s on 16 vCPUs (AMD EPYC).", "HSE06 band edges of a bulk crystal in our DFT code (4 atoms): 19 s on 16 vCPUs (AMD EPYC).", "r²SCAN+rVV10 relaxation of a slab in our DFT code, 3 runs (84 to 216 atoms): 81 to 594 s each on 16 vCPUs (AMD EPYC, Intel Xeon).", "r²SCAN+rVV10 single point of a slab in our DFT code, 3 runs (84 to 216 atoms): 66 to 431 s each on 16 vCPUs (AMD EPYC, Intel Xeon)."]}